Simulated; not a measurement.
{"series": "Wet etching by H₂O₂ with HCl, as an oxidant, with 3 further water molecules: Ge–GeH₃, with OH or GeH₃ on the centre", "what_changes": "the number of GeH₃ groups on the centre", "about": "These values are gathered from the members' own records, and the series may have further members that aren't given here. A pair of members is compared in the methods that have both. The methods disagree on it if two put it in opposite orders, each by more than any stated margin, and it's otherwise too close to tell if one is within that margin. Signs are counted likewise. A percentage is null where the mean size is within the margin. Agreement between methods doesn't show that they're right.", "quantities": [{"quantity": "the free-energy barrier at 25 °C, in kJ/mol, as the largest rise from the separate reactants, their complex or an intermediate", "methods_and_checks": ["Each cluster is a free molecule, whose name gives the bond that breaks after a dash, or as atoms 1 and 2 of its SMILES, and one step's rate isn't a film's etch rate. The functionals' values are def2-TZVPD single points by PySCF 2.15.1, in SMD water unless another continuum is named, on B3LYP-D4's structures, which a learned potential proposed, and with B3LYP-D4's vibrations. Any CCSD(T) is Psi4 1.11's DLPNO, with MP2's correction to the basis limit and ωB97M-V's solvation. The separate reactants are the cluster alone, and the etchant with its waters, each at 1 mol/L but for water, which is pure. Every method's barrier is along the path whose top is the lowest found by ωB97M-V, though it may start from a minimum beside that path, and every method's highest free energy is on that same path, which needn't be the lowest by the other methods. These calculations missed their check against measurements. ωB97M-V's barriers are 13 kJ/mol (17%) off on average for molecules in water, and order 49 of 53 clearly different pairs rightly, but its differences are about as far off as the measured ones are large. Against films' etch rates it's 27 kJ/mol (30%) off for Si, Ge and their compounds, and 44 (54%) too low for metals' oxides. It orders only 24 of 35 clear pairs of films rightly, and wrongly makes nitride faster than silica in dilute HF, and Ge slower than Si in H₂O₂.", "In our oxidations by peroxides, ωB97M-V is on average 14 kJ/mol (about 12% of the barrier) above CCSD(T) at 100 highest saddles whose O–O is over 1.7 Å, by up to 49, but on average level with it at 292 shorter ones. So a barrier with a long O–O is probably too high, and its choice between two mechanisms with unlike O–O lengths is unreliable.", "The products' complex is the lowest oxidised form that was found, which may lie further steps beyond the last saddle.", "The etchant's parts start together, and the cost of bringing them together from a dilute bath is left out."], "members": [{"member": "Ge(OH)₃–GeH₃", "note": "Oxidation in several steps. Its zero leaves out the coming together of Cl⁻, H₃O⁺ and H₂O₂ from a dilute bath, whose free energy is +42 kJ/mol by ωB97M-V at 1 mol/L, from three waters round each. Its record lists a doubt.", "ωB97M-V": 110.4, "ωB97M-V in C-PCM": 102.5}, {"member": "Ge(GeH₃)₂(OH)–GeH₃", "note": "Oxidation in one step. Its zero leaves out the coming together of Cl⁻, H₃O⁺ and H₂O₂ from a dilute bath, whose free energy is +42 kJ/mol by ωB97M-V at 1 mol/L, from three waters round each. Its record lists a doubt.", "ωB97M-V": 128.2, "PBE0-D3(BJ)": 128.8, "LC-ωPBE-D3(BJ)": 144.0, "ωB97M-V in C-PCM": 127.5}, {"member": "Ge(GeH₃)₃–GeH₃", "note": "Oxidation in one step. Its zero leaves out the coming together of Cl⁻, H₃O⁺ and H₂O₂ from a dilute bath, whose free energy is +42 kJ/mol by ωB97M-V at 1 mol/L, from three waters round each.", "ωB97M-V": 145.5, "PBE0-D3(BJ)": 128.6, "r²SCAN-D4": 93.4, "LC-ωPBE-D3(BJ)": 172.5, "ωB97M-V in C-PCM": 153.5}]}, {"quantity": "the path's highest free energy above the separate reactants at 25 °C, in kJ/mol", "methods_and_checks": ["Each cluster is a free molecule, whose name gives the bond that breaks after a dash, or as atoms 1 and 2 of its SMILES, and one step's rate isn't a film's etch rate. The functionals' values are def2-TZVPD single points by PySCF 2.15.1, in SMD water unless another continuum is named, on B3LYP-D4's structures, which a learned potential proposed, and with B3LYP-D4's vibrations. Any CCSD(T) is Psi4 1.11's DLPNO, with MP2's correction to the basis limit and ωB97M-V's solvation. The separate reactants are the cluster alone, and the etchant with its waters, each at 1 mol/L but for water, which is pure. Every method's barrier is along the path whose top is the lowest found by ωB97M-V, though it may start from a minimum beside that path, and every method's highest free energy is on that same path, which needn't be the lowest by the other methods. These calculations missed their check against measurements. ωB97M-V's barriers are 13 kJ/mol (17%) off on average for molecules in water, and order 49 of 53 clearly different pairs rightly, but its differences are about as far off as the measured ones are large. Against films' etch rates it's 27 kJ/mol (30%) off for Si, Ge and their compounds, and 44 (54%) too low for metals' oxides. It orders only 24 of 35 clear pairs of films rightly, and wrongly makes nitride faster than silica in dilute HF, and Ge slower than Si in H₂O₂.", "In our oxidations by peroxides, ωB97M-V is on average 14 kJ/mol (about 12% of the barrier) above CCSD(T) at 100 highest saddles whose O–O is over 1.7 Å, by up to 49, but on average level with it at 292 shorter ones. So a barrier with a long O–O is probably too high, and its choice between two mechanisms with unlike O–O lengths is unreliable.", "The products' complex is the lowest oxidised form that was found, which may lie further steps beyond the last saddle.", "The etchant's parts start together, and the cost of bringing them together from a dilute bath is left out."], "members": [{"member": "Ge(OH)₃–GeH₃", "ωB97M-V": 110.4, "ωB97M-V in C-PCM": 102.5}, {"member": "Ge(GeH₃)₂(OH)–GeH₃", "ωB97M-V": 128.2, "PBE0-D3(BJ)": 127.3, "LC-ωPBE-D3(BJ)": 143.8, "ωB97M-V in C-PCM": 127.5}, {"member": "Ge(GeH₃)₃–GeH₃", "ωB97M-V": 145.5, "PBE0-D3(BJ)": 128.6, "r²SCAN-D4": 93.4, "LC-ωPBE-D3(BJ)": 172.5, "ωB97M-V in C-PCM": 153.5}]}]}